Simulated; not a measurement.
{"formula": "Ni2Ge3", "space_group": "Pnma", "property": "plasma frequency and Fermi velocity", "method": {"name": "r²SCAN", "program": "The DFT code and BoltzTraP2 26.3.1", "known_error": "In our tests on 28 metals, its plasma frequencies missed the measured ones by 13% in the median and were mostly too high, most of all in the magnets Fe and FeSn, at 1.7 and 2.6 times the measured."}, "notes": ["BoltzTraP2 interpolated the bands from 872 irreducible k-points. The sums over the Fermi surface are at 300 K, without spin–orbit coupling. The plasma frequency is Drude's, unscreened. All electrons are taken to have one mean free path λ, which isn't calculated. Correlations that make electrons heavier are left out."], "values": {"plasma_frequency_eV": 3.9, "rms_fermi_velocity_1e5_m_per_s": 6.42, "resistivity_times_mean_free_path_1e-16_ohm_m2": 21.5, "lowest_plasma_frequency_eV": 1.91, "highest_plasma_frequency_eV": 5.04, "resistivity_times_mean_free_path_along_best_axis_1e-16_ohm_m2": 12.6, "resistivity_times_mean_free_path_along_worst_axis_1e-16_ohm_m2": 75.3}, "structure": {"cell": {"a": 15.959, "b": 3.084, "c": 5.946}, "sites": [["Ni", "4c", 0.0007, 0.25, 0.1899], ["Ni", "4c", 0.3332, 0.25, 0.2067], ["Ge", "4c", 0.0704, 0.25, 0.5515], ["Ge", "4c", 0.2672, 0.25, 0.8475], ["Ge", "4c", 0.3911, 0.25, 0.5826]], "relaxed_in": "r²SCAN", "starting_structure": "a guess, made by putting other elements into another crystal's structure, and relaxing or resizing it with learned potentials"}, "ground_state": {"method": "r²SCAN", "program": "dft", "energy_above_hull_meV_per_atom": 86, "magnetic_order": "none"}, "notes_on_the_results": {"notes": ["The plasma frequency is 5.04 eV along b, 4.08 along c and 1.91 along a, with a root mean square of 3.90. On their own k-mesh, these sums have 0.21 states per eV and atom at the Fermi level.", "The resistivity times λ is 12.6 × 10⁻¹⁶ Ω m² along b, 21.3 along c and 75.3 along a, with a harmonic mean of 21.5."]}, "run_times": {"this_property": ["r²SCAN single point with band energies, 8 runs (20 atoms, 160 k-points): from 20 s (bands at 66 k-points) to 62 s (bands at 320 k-points) on 16 vCPUs (AMD EPYC), summing to 5.7 min.", "BoltzTraP2, band interpolation and Boltzmann transport, 4 runs (20 atoms, 14 bands): from 3 s (66 irreducible k-points) to 8 s (872 irreducible k-points) on 4 vCPUs (AMD EPYC), summing to 20 s.", "Together these used 92 vCPU-minutes."]}}